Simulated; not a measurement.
{"subject": "Diffusion of S along the coincidence interface of Cu(111) with O-terminated α-quartz SiO2(0001)", "series": ["Solutes and the host's own atoms diffusing along the coincidence interface of Cu(111) with O-terminated α-quartz SiO2(0001), in which the moving element changes", "Diffusion of S along interfaces of Cu (fcc), in which the liner or cap changes"], "method": "Plane-wave PAW r²SCAN, at a cutoff of 540 eV, with no spin–orbit coupling, zero-point energy, tunnelling or entropy. The periodic cell has 138 sites and one defect, 8.8 Å from its images. Its size is fixed, as are the atoms at its second interface, 14.3 Å away through the Cu and 10.8 Å on the other side. The perfect crystal's cell has 108 sites, and meshes that are about as dense. A learned potential proposed the defect's forms and the hops between them, some of several atoms at once, from 4.5 Å into the Cu, where heights are negative, to 1.0 Å beyond the interface. The guest wasn't tried on the sites of the SiO2 or inside that, where it may lie lower. An optimiser of ours then relaxed on r²SCAN's forces the forms that might be lowest, and the forms and saddles of the lowest routes, aiming at 0.03 eV/Å, on 6 k-points and with a Gaussian smearing of 0.25 eV. Those runs had no spin. It passed by those of the host's hops that the potential, corrected by the case's DFT results, put about 0.3 eV or more under their route's top. Hops in which atoms pass from site to site in a ring round the cell were left out. Each relaxed hop was traced from end to end, in steps that move no atom by more than about 1 Å, so a short one may have no points but its ends and its top. No frequencies were calculated. Each energy is a single point on 36 k-points, with a search for lower electronic states, extrapolated from a smearing of 0.15 eV. There the program solves a few k-points and interpolates to the rest, and the search's trials take a coarser mesh. The other methods are such single points on r²SCAN's deciding structures, on 36 k-points, scaled to their own volume of Cu: PBEsol (510 eV, lengths × 0.9964) and RPBE (510 eV, lengths × 1.0269). Lengths, charges and moments are r²SCAN's. A route is a chain of hops that carries S on without end, at least partly along the named direction, and its migration barrier is its highest point over that defect's lowest form. A guest and its vacancy or extra atom travel together, within about half the cell's width, so routes on which they part are left out. Each activation energy counts from the lowest state in its own cell, so where the interface binds the mover it can have a higher one than the crystal and still carry more. An activation energy adds the cost of forming that defect from the lowest state of S in the same cell, with the host's atoms taken from or given to the perfect crystal.", "known_errors": "In random cases without a gap, a second search, twice as hard and on another potential, changed the easiest direction's value by 0.03 eV on average (2% of the mean value), and by over 0.1 eV in 4 of 32, and the other direction's by 0.02 eV on average (1% of the mean value), and by over 0.1 eV in 3 of 32. In tests, mostly of metals' grain boundaries, a new search in a cell of about twice the area changed the easiest direction's value by 0.15 eV on average (8% of the mean value), and by over 0.1 eV in 7 of 12, and the other direction's by 0.13 eV on average (6% of the mean value), and by over 0.1 eV in 3 of 11. One ordered boundary or interface at 0 K isn't a real one, which is more disordered and has many routes.", "lab_check": "This sort missed its lab check, of activation energies along wires' interfaces. Differences between liners or caps were off by 0.39 eV, or 128% of their measured size. Real liners and caps are often amorphous, and ours are crystals.", "clean_interface": {"method": "r²SCAN", "surface_cells_of_wire_and_partner": [4, 1], "angle_between_their_shortest_lattice_vectors_deg": 0.0, "wire_strain_percent": 0, "partner_principal_strains_percent": [2.8, 2.8], "wire_thickness_A": 14.3, "partner_thickness_A": 10.9, "wire_atoms_in_a_full_layer": 12, "wire_atoms_added_at_the_interface": 3, "wires_outer_layers": [{"atoms": 3, "spacing_from_the_partners_first_layer_A": 0.12}, {"atoms": 12, "spacing_from_the_partners_first_layer_A": 2.1}], "pairs_across_the_interface": {"Cu-O": {"shortest_A": 1.81, "within_2.38_A": {"pairs_per_nm2": 18.1, "mean_A": 1.93}}, "Cu-Si": {"shortest_A": 2.73, "within_2.92_A": {"pairs_per_nm2": 9.0, "mean_A": 2.76}}}, "work_of_separation_J_m2": 4.25, "parted_face": "The faces keep the interface's own arrangement or number of atoms, so they aren't both perfect.", "work_of_adhesion_against_a_perfect_face_J_m2": 3.77, "work_of_parting_one_layer_within_the_wire_J_m2": 3.17, "bonds_that_the_partners_bare_face_formed_A": {"O-O": [1.61, 1.61, 1.61]}, "found_by": "learned potentials' searches over translations and the number of the wire's atoms, with the lowest forms relaxed in r²SCAN. The orientation and termination were chosen, and the interface was kept sharp."}, "doubts": ["Some of these results are doubtful; see the notes after them."], "in_the_perfect_crystal": [{"defect": "S on a site", "searched": {"PET-MAD": {"starts": 5, "forms": 1}, "r²SCAN": {"forms": 1}}, "forms": [{"form": "A", "S": {"neighbours_A": {"Cu": [2.55, 2.55, 2.55, 2.56, 2.56, 2.56, 2.56, 2.56, 2.57, 2.57, 2.57, 2.57]}, "next_atom_beyond_those_A": 3.59, "Voronoi_volume_A3": 11.9, "from_the_nearest_Cu_site_A": 0.01, "Bader_charge_e": -0.75}, "over_the_lowest_form_eV": {"r²SCAN": 0.0}}], "lowest_form_over_the_lowest_state_of_S_here_eV": {"r²SCAN": 0.0, "PBEsol": 0.0, "RPBE": 0.0}}, {"defect": "S in place of Cu, with one Cu vacancy", "searched": {"PET-MAD": {"starts": 20, "forms": 5, "paths": 9}, "r²SCAN": {"forms": 1, "paths": 2}}, "forms": [{"form": "A", "S": {"neighbours_A": {"Cu": [2.4, 2.4, 2.41, 2.41, 2.55, 2.58, 2.7, 2.71, 2.72, 2.72, 2.81]}, "next_atom_beyond_those_A": 3.39, "Voronoi_volume_A3": 13.1, "from_the_nearest_Cu_site_A": 0.29, "Bader_charge_e": -0.74}, "emptiest_Cu_site_before_it_was_emptied": {"neighbours_A": {"Cu": [2.53, 2.53, 2.53, 2.53, 2.53, 2.53, 2.53, 2.53, 2.53, 2.53, 2.53, 2.53]}, "next_atom_beyond_those_A": 3.58, "Voronoi_volume_A3": 11.4}, "nearest_atom_to_that_site_now_A": 2.24, "S_to_that_A": 2.24, "over_the_lowest_form_eV": {"r²SCAN": 0.0}}], "lowest_form_over_the_lowest_state_of_S_here_eV": {"r²SCAN": 0.73, "PBEsol": 0.87, "RPBE": 0.64}, "main_hops": [{"hop": 1, "between_forms": ["A", "A"], "atoms_that_move_A": [["S", 1.96]], "S_at_the_top": {"neighbours_A": {"Cu": [2.25, 2.26, 2.29, 2.29]}, "next_atom_beyond_those_A": 2.73, "Voronoi_volume_A3": 14.4, "Bader_charge_e": -0.71}, "top_over_its_two_ends_eV": {"r²SCAN": [0.2, 0.2]}, "top_over_the_lowest_form_eV": {"r²SCAN": 0.2}}, {"hop": 2, "between_forms": ["A", "A"], "atoms_that_move_A": [["Cu", 2.5]], "Cu_at_the_top": {"neighbours_A": {"S": [2.25], "Cu": [2.34, 2.36, 2.36, 2.74, 2.75, 2.75, 2.76]}, "next_atom_beyond_those_A": 3.29, "Voronoi_volume_A3": 14.5, "Bader_charge_e": 0.2}, "top_over_its_two_ends_eV": {"r²SCAN": [0.74, 0.74]}, "top_over_the_lowest_form_eV": {"r²SCAN": 0.74}}], "lowest_route_in_any_direction": {"hops_in_a_repeat": 4, "repeat_A": 2.53, "highest_hop": 2, "migration_barrier_eV": {"r²SCAN": 0.74, "PBEsol": 0.74, "RPBE": 0.64}}}, {"defect": "S as an interstitial, or on a site beside an interstitial Cu atom", "not_calculated": "The learned potential put this defect's forms, and any routes that it found, over 1 eV above another's."}], "at_the_interface": [{"defect": "S on a site", "searched": {"PET-MAD": {"starts": 25, "forms": 9}, "r²SCAN": {"forms": 2}}, "forms": [{"form": "A", "S": {"height_A": -1.3, "neighbours_A": {"Cu": [2.26, 2.39, 2.4, 2.41, 2.47, 2.63, 2.66, 2.69, 2.82]}, "next_atom_beyond_those_A": 2.97, "Voronoi_volume_A3": 13.7, "from_the_nearest_Cu_site_A": 0.33, "Bader_charge_e": -0.77}, "over_the_lowest_form_eV": {"r²SCAN": 0.0}}, {"form": "B", "S": {"height_A": -1.31, "neighbours_A": {"Cu": [2.26, 2.37, 2.42, 2.43, 2.44, 2.61, 2.63, 2.75, 2.76, 2.97]}, "next_atom_beyond_those_A": 3.27, "Voronoi_volume_A3": 13.6, "from_the_nearest_Cu_site_A": 0.34, "Bader_charge_e": -0.76}, "over_the_lowest_form_eV": {"r²SCAN": 0.05}}], "lowest_form_over_the_lowest_state_of_S_here_eV": {"r²SCAN": 0.0, "PBEsol": 0.12, "RPBE": 0.0}}, {"defect": "S in place of Cu, with one Cu vacancy", "searched": {"PET-MAD": {"starts": 256, "forms": 227, "paths": 252}, "r²SCAN": {"forms": 10, "paths": 8, "further_tops_looked_at": 7}}, "forms": [{"form": "A", "S": {"height_A": -1.36, "neighbours_A": {"Cu": [2.28, 2.34, 2.35, 2.4, 2.49, 2.5, 2.65, 2.84]}, "next_atom_beyond_those_A": 2.89, "Voronoi_volume_A3": 14.0, "from_the_nearest_Cu_site_A": 0.44, "Bader_charge_e": -0.73}, "emptiest_Cu_site_before_it_was_emptied": {"height_A": 0.73, "neighbours_A": {"O": [1.81, 1.82]}, "next_atom_beyond_those_A": 2.44, "Voronoi_volume_A3": 13.3}, "nearest_atom_to_that_site_now_A": 1.47, "S_to_that_A": 2.71, "host_atoms_well_off_their_sites": 1, "over_the_lowest_form_eV": {"r²SCAN": 0.0}}, {"form": "B", "S": {"height_A": -1.38, "neighbours_A": {"Cu": [2.28, 2.32, 2.4, 2.43, 2.46, 2.47]}, "next_atom_beyond_those_A": 2.74, "Voronoi_volume_A3": 14.1, "from_the_nearest_Cu_site_A": 0.37, "Bader_charge_e": -0.72}, "emptiest_Cu_site_before_it_was_emptied": {"height_A": 0.73, "neighbours_A": {"O": [1.81, 1.82]}, "next_atom_beyond_those_A": 2.44, "Voronoi_volume_A3": 13.3}, "nearest_atom_to_that_site_now_A": 1.44, "S_to_that_A": 2.67, "host_atoms_well_off_their_sites": 1, "over_the_lowest_form_eV": {"r²SCAN": 0.04}}, {"form": "C", "S": {"height_A": -1.37, "neighbours_A": {"Cu": [2.26, 2.38, 2.38, 2.39, 2.6, 2.68, 2.8, 2.81]}, "next_atom_beyond_those_A": 3.05, "Voronoi_volume_A3": 15.4, "from_the_nearest_Cu_site_A": 0.42, "Bader_charge_e": -0.76}, "emptiest_Cu_site_before_it_was_emptied": {"height_A": -1.36, "neighbours_A": {"Cu": [2.43, 2.43, 2.46, 2.46, 2.48, 2.53, 2.53, 2.55, 2.55, 2.58]}, "next_atom_beyond_those_A": 3.14, "Voronoi_volume_A3": 12.9}, "nearest_atom_to_that_site_now_A": 2.06, "S_to_that_A": 2.06, "over_the_lowest_form_eV": {"r²SCAN": 0.2}}, {"form": "D", "S": {"height_A": -1.33, "neighbours_A": {"Cu": [2.29, 2.39, 2.4, 2.45, 2.46, 2.5, 2.51, 2.67, 2.81]}, "next_atom_beyond_those_A": 3.13, "Voronoi_volume_A3": 13.6, "from_the_nearest_Cu_site_A": 0.28, "Bader_charge_e": -0.78}, "emptiest_Cu_site_before_it_was_emptied": {"height_A": -1.36, "neighbours_A": {"Cu": [2.43, 2.43, 2.44, 2.46, 2.48, 2.53, 2.53, 2.55, 2.55, 2.58]}, "next_atom_beyond_those_A": 3.12, "Voronoi_volume_A3": 12.8}, "nearest_atom_to_that_site_now_A": 2.13, "S_to_that_A": 2.84, "over_the_lowest_form_eV": {"r²SCAN": 0.23}}, {"form": "E", "S": {"height_A": -1.33, "neighbours_A": {"Cu": [2.3, 2.4, 2.41, 2.41, 2.47, 2.5, 2.5, 2.72, 2.74]}, "next_atom_beyond_those_A": 3.21, "Voronoi_volume_A3": 13.4, "from_the_nearest_Cu_site_A": 0.25, "Bader_charge_e": -0.77}, "emptiest_Cu_site_before_it_was_emptied": {"height_A": -1.36, "neighbours_A": {"Cu": [2.43, 2.43, 2.46, 2.46, 2.48, 2.53, 2.53, 2.55, 2.55, 2.58]}, "next_atom_beyond_those_A": 3.14, "Voronoi_volume_A3": 12.9}, "nearest_atom_to_that_site_now_A": 2.21, "S_to_that_A": 2.83, "over_the_lowest_form_eV": {"r²SCAN": 0.28}}, {"form": "F", "S": {"height_A": -1.4, "neighbours_A": {"Cu": [2.25, 2.32, 2.37, 2.48, 2.52, 2.62, 2.72, 2.79, 2.94]}, "next_atom_beyond_those_A": 3.26, "Voronoi_volume_A3": 14.9, "from_the_nearest_Cu_site_A": 0.29, "Bader_charge_e": -0.74}, "emptiest_Cu_site_before_it_was_emptied": {"height_A": -1.14, "neighbours_A": {"O": [2.03]}, "next_atom_beyond_those_A": 2.52, "Voronoi_volume_A3": 11.7}, "nearest_atom_to_that_site_now_A": 2.15, "S_to_that_A": 2.41, "over_the_lowest_form_eV": {"r²SCAN": 0.63}}], "lowest_form_over_the_lowest_state_of_S_here_eV": {"r²SCAN": 0.0, "PBEsol": 0.0, "RPBE": 0.14}, "main_hops": [{"hop": 1, "between_forms": ["D", "E"], "atoms_that_move_A": [["S", 3.09]], "S_at_the_top": {"height_A": -1.55, "neighbours_A": {"Cu": [2.19, 2.25, 2.33, 2.35, 2.36, 2.44]}, "next_atom_beyond_those_A": 3.03, "Voronoi_volume_A3": 14.2, "Bader_charge_e": -0.76, "moment_muB": 0.02}, "top_over_its_two_ends_eV": {"r²SCAN": [0.86, 0.82]}, "top_over_the_lowest_form_eV": {"r²SCAN": 1.09}}, {"hop": 2, "between_forms": ["one that isn't listed", "one that isn't listed"], "atoms_that_move_A": [["Cu", 2.61]], "Cu_at_the_top": {"height_A": -1.09, "neighbours_A": {"O": [2.14], "S": [2.18]}, "next_atom_beyond_those_A": 2.41, "Voronoi_volume_A3": 15.7, "Bader_charge_e": 0.43}, "top_over_the_lowest_form_eV": {"r²SCAN": 1.11}}, {"hop": 3, "between_forms": ["F", "C"], "atoms_that_move_A": [["Cu", 2.58]], "Cu_at_the_top": {"height_A": -1.18, "neighbours_A": {"S": [2.21], "Cu": [2.33, 2.4, 2.6, 2.61, 2.79], "O": [2.57, 2.87]}, "next_atom_beyond_those_A": 3.17, "Voronoi_volume_A3": 15.0, "Bader_charge_e": 0.33}, "top_over_its_two_ends_eV": {"r²SCAN": [0.5, 0.93]}, "top_over_the_lowest_form_eV": {"r²SCAN": 1.13}}], "lowest_route_along_[-101]": {"hops_in_a_repeat": 9, "repeat_A": {"[-101]": 2.53, "[1-21]": 4.38}, "highest_hop": 3, "migration_barrier_eV": {"r²SCAN": 1.13, "PBEsol": 1.33, "RPBE": 0.84}}, "lowest_route_along_[1-21]": {"hops_in_a_repeat": 9, "repeat_A": {"[-101]": 2.53, "[1-21]": 4.38}, "highest_hop": 3, "migration_barrier_eV": {"r²SCAN": 1.13, "PBEsol": 1.33, "RPBE": 0.84}}}, {"defect": "S as an interstitial, or on a site beside an interstitial Cu atom", "searched": {"PET-MAD": {"starts": 211, "forms": 115, "paths": 660}, "r²SCAN": {"forms": 20, "paths": 17, "further_tops_looked_at": 30}}, "forms": [{"form": "A", "S": {"height_A": -1.29, "neighbours_A": {"Cu": [2.13, 2.22, 2.28, 2.34, 2.39, 2.62, 2.64]}, "next_atom_beyond_those_A": 2.97, "Voronoi_volume_A3": 12.3, "from_the_nearest_Cu_site_A": 0.72, "Bader_charge_e": -0.77}, "Cu_atom_farthest_off_a_site": {"height_A": 0.61, "neighbours_A": {"O": [2.01, 2.02]}, "next_atom_beyond_those_A": 2.37, "Voronoi_volume_A3": 12.6, "from_the_nearest_Cu_site_A": 2.03}, "S_to_that_A": 4.18, "host_atoms_well_off_their_sites": 3, "over_the_lowest_form_eV": {"r²SCAN": 0.0}}, {"form": "B", "S": {"height_A": -1.26, "neighbours_A": {"Cu": [2.21, 2.27, 2.32, 2.38, 2.4, 2.54, 2.7]}, "next_atom_beyond_those_A": 2.87, "Voronoi_volume_A3": 12.9, "from_the_nearest_Cu_site_A": 0.61, "Bader_charge_e": -0.78}, "Cu_atom_farthest_off_a_site": {"height_A": 0.55, "neighbours_A": {"O": [1.98, 2.12]}, "next_atom_beyond_those_A": 2.36, "Voronoi_volume_A3": 12.2, "from_the_nearest_Cu_site_A": 2.15}, "S_to_that_A": 4.23, "host_atoms_well_off_their_sites": 1, "over_the_lowest_form_eV": {"r²SCAN": 0.05}}, {"form": "C", "S": {"height_A": -1.28, "neighbours_A": {"Cu": [2.26, 2.38, 2.41, 2.42, 2.49, 2.61, 2.69, 2.73, 2.79]}, "next_atom_beyond_those_A": 3.03, "Voronoi_volume_A3": 13.8, "from_the_nearest_Cu_site_A": 0.23, "Bader_charge_e": -0.77}, "Cu_atom_farthest_off_a_site": {"height_A": 0.51, "neighbours_A": {"O": [1.97]}, "next_atom_beyond_those_A": 2.37, "Voronoi_volume_A3": 12.2, "from_the_nearest_Cu_site_A": 2.13}, "S_to_that_A": 4.91, "host_atoms_well_off_their_sites": 1, "over_the_lowest_form_eV": {"r²SCAN": 0.08}}, {"form": "D", "S": {"height_A": -1.49, "neighbours_A": {"Cu": [2.12, 2.33, 2.36, 2.39, 2.41, 2.49, 2.51, 2.6, 2.7]}, "next_atom_beyond_those_A": 2.92, "Voronoi_volume_A3": 11.5, "from_the_nearest_Cu_site_A": 0.4, "Bader_charge_e": -0.75}, "Cu_atom_farthest_off_a_site": {"height_A": 0.61, "neighbours_A": {"O": [1.98, 2.03]}, "next_atom_beyond_those_A": 2.36, "Voronoi_volume_A3": 12.9, "from_the_nearest_Cu_site_A": 2.07}, "S_to_that_A": 4.1, "host_atoms_well_off_their_sites": 3, "over_the_lowest_form_eV": {"r²SCAN": 0.82}}, {"form": "E", "S": {"height_A": -1.46, "neighbours_A": {"Cu": [2.13, 2.33, 2.37, 2.4, 2.41, 2.45, 2.56, 2.65]}, "next_atom_beyond_those_A": 2.79, "Voronoi_volume_A3": 11.7, "from_the_nearest_Cu_site_A": 0.42, "Bader_charge_e": -0.75}, "Cu_atom_farthest_off_a_site": {"height_A": 0.7, "neighbours_A": {"O": [2.0, 2.0, 2.19], "Cu": [2.37, 2.45]}, "next_atom_beyond_those_A": 2.72, "Voronoi_volume_A3": 11.9, "from_the_nearest_Cu_site_A": 1.95}, "S_to_that_A": 4.72, "host_atoms_well_off_their_sites": 2, "over_the_lowest_form_eV": {"r²SCAN": 0.97}}], "lowest_form_over_the_lowest_state_of_S_here_eV": {"r²SCAN": 0.4, "PBEsol": 0.61, "RPBE": 0.63}, "main_hops": [{"hop": 1, "between_forms": ["one that isn't listed", "one that isn't listed"], "atoms_that_move_A": [["Cu", 1.93]], "Cu_at_the_top": {"height_A": 0.8, "neighbours_A": {"O": [1.92, 2.06, 2.23, 2.32], "Cu": [2.35]}, "next_atom_beyond_those_A": 2.75, "Voronoi_volume_A3": 12.7, "Bader_charge_e": 0.78}, "top_over_the_lowest_form_eV": {"r²SCAN": 1.01}}, {"hop": 2, "between_forms": ["E", "one that isn't listed"], "atoms_that_move_A": [["Cu", 1.94]], "Cu_at_the_top": {"height_A": 0.82, "neighbours_A": {"O": [1.92, 2.08, 2.21, 2.36], "Cu": [2.34]}, "next_atom_beyond_those_A": 2.74, "Voronoi_volume_A3": 12.8, "Bader_charge_e": 0.78}, "top_over_the_lowest_form_eV": {"r²SCAN": 1.05}}, {"hop": 3, "between_forms": ["one that isn't listed", "one that isn't listed"], "atoms_that_move_A": [["S", 2.19], ["Cu", 1.81], ["Cu", 1.73]], "S_at_the_top": {"height_A": -1.33, "neighbours_A": {"Cu": [2.18, 2.22, 2.26, 2.27, 2.35]}, "next_atom_beyond_those_A": 2.69, "Voronoi_volume_A3": 12.5, "Bader_charge_e": -0.68}, "top_over_the_lowest_form_eV": {"r²SCAN": 1.08}}, {"hop": 4, "between_forms": ["A", "E"], "atoms_that_move_A": [["S", 1.78], ["Cu", 1.75], ["Cu", 1.51], ["O", 1.2], ["O", 0.92]], "S_at_the_top": {"height_A": -1.36, "neighbours_A": {"Cu": [2.15, 2.22, 2.25, 2.3, 2.41, 2.47]}, "next_atom_beyond_those_A": 2.9, "Voronoi_volume_A3": 11.9, "Bader_charge_e": -0.74}, "top": "A saddle that converged only to 0.17 eV/Å.", "top_over_its_two_ends_eV": {"r²SCAN": [1.09, 0.12]}, "top_over_the_lowest_form_eV": {"r²SCAN": 1.09}}, {"hop": 5, "between_forms": ["D", "A"], "atoms_that_move_A": [["S", 3.08], ["Cu", 1.87], ["Cu", 1.8]], "S_at_the_top": {"height_A": -1.44, "neighbours_A": {"Cu": [2.28, 2.29, 2.33, 2.34, 2.36, 2.4]}, "next_atom_beyond_those_A": 2.68, "Voronoi_volume_A3": 11.9, "Bader_charge_e": -0.73}, "top_over_its_two_ends_eV": {"r²SCAN": [0.45, 1.27]}, "top_over_the_lowest_form_eV": {"r²SCAN": 1.27}}], "lowest_route_along_[-101]": {"highest_hop": 4, "migration_barrier_eV": {"r²SCAN": 1.09, "PBEsol": 1.11, "RPBE": 1.03}}, "lowest_route_along_[1-21]": {"hops_in_a_repeat": 4, "repeat_A": {"[-101]": 2.53, "[1-21]": 4.38}, "highest_hop": 5, "migration_barrier_eV": {"r²SCAN": 1.27, "PBEsol": 1.18, "RPBE": 1.31}}}], "result": {"in the perfect crystal": {"carried_in_r²SCAN_by": "S in place of Cu, with one Cu vacancy", "activation_energy_eV": {"r²SCAN": 1.47, "PBEsol": 1.61, "RPBE": 1.28}}, "along [-101]": {"carried_in_r²SCAN_by": "S in place of Cu, with one Cu vacancy", "activation_energy_eV": {"r²SCAN": 1.13, "PBEsol": 1.33, "RPBE": 0.98}}, "along [1-21]": {"carried_in_r²SCAN_by": "S in place of Cu, with one Cu vacancy", "activation_energy_eV": {"r²SCAN": 1.13, "PBEsol": 1.33, "RPBE": 0.98}}, "segregation_energy_eV_negative_if_bound": {"r²SCAN": -1.21, "PBEsol": -1.21, "RPBE": -0.99}, "easiest_top_over_the_lowest_state_in_the_perfect_crystal_eV": {"r²SCAN": -0.08, "PBEsol": 0.12, "RPBE": -0.01}, "easiest_direction_less_the_perfect_crystal_eV": {"r²SCAN": -0.34, "PBEsol": -0.29, "RPBE": -0.31}, "agreement": "The methods agree on the sign. In r²SCAN, PBEsol and RPBE the activation energy is lower along the interface. They span 0.05 eV, or 15% of the largest.", "with_the_segregation_energy_counted": {"about": "That difference plus the segregation energy is the change in the activation energy of the flux of S, while it's dilute and in equilibrium with the perfect crystal. A strongly bound one soon fills its sites, and then gains less.", "easiest_direction_less_the_perfect_crystal_eV": {"r²SCAN": -1.55, "PBEsol": -1.49, "RPBE": -1.3}, "agreement": "The methods agree on the sign. In r²SCAN, PBEsol and RPBE that flux has a lower activation energy along the interface. They span 0.25 eV, or 16% of the largest."}, "log10_rates": {"about": "The common logarithm of (kT/h) exp(−E/kT), per second, with that activation energy as E. The prefactor is assumed, and entropies and correlation are left out, so it may be off by a few powers of ten.", "at_100_C": {"easiest direction": {"r²SCAN": -2.4, "PBEsol": -5.1, "RPBE": -0.3, "spread": 4.8}, "perfect crystal": {"r²SCAN": -7.0, "PBEsol": -8.9, "RPBE": -4.4, "spread": 4.5}}, "at_400_C": {"easiest direction": {"r²SCAN": 4.7, "PBEsol": 3.2, "RPBE": 5.8, "spread": 2.6}, "perfect crystal": {"r²SCAN": 2.1, "PBEsol": 1.1, "RPBE": 3.6, "spread": 2.5}}}}, "structures": {"of": "S in place of Cu, with one Cu vacancy, at the interface, relaxed in r²SCAN", "cell_A": [[7.585, 4.3792, 0.0], [-7.585, 4.3792, 0.0], [0.9284, 1.6236, 25.1475]], "interface_at_z_A": 12.57, "symbols": "Si Si Si O O O O O O Cu Cu Cu Cu Cu Cu Cu Cu Cu Cu Cu Cu O O O O O O Si Si Si O O O O O O Si Si Si O O O O O O Si Si Si O O O O O O Si Si Si O O O O O O Cu Cu Cu Cu Cu Cu Cu Cu Cu Cu Cu Cu Cu Cu Cu Cu Cu Cu Cu Cu Cu Cu Cu Cu Cu Cu Cu Cu Cu Cu Cu Cu Cu Cu Cu Cu Cu Cu Cu Cu Cu Cu Cu Cu Cu Cu Cu Cu Cu Cu Cu Cu Cu Cu Cu Cu Cu Cu Cu Cu Cu Cu Cu Cu Cu Cu Cu Cu Cu Cu Cu Cu Cu S", "lowest_form_A": [[4.91, 5.27, 21.64], [2.38, 0.89, 21.64], [7.44, 0.89, 21.64], [4.43, 3.96, 22.44], [1.9, 8.34, 22.44], [6.96, -0.42, 22.44], [2.57, 2.06, 22.78], [7.63, 2.06, 22.78], [5.1, 6.44, 22.78], [5.28, -0.58, 23.81], [3.96, 1.52, 24.16], [1.36, 1.56, 24.25], [7.8, -0.66, 24.17], [6.41, 1.56, 24.25], [2.75, 3.8, 23.81], [1.43, 5.9, 24.16], [7.81, 3.8, 23.81], [5.28, 3.72, 24.17], [3.88, 5.94, 24.25], [2.75, 8.1, 24.17], [6.49, 5.9, 24.16], [2.64, 4.33, 13.37], [7.61, 4.17, 13.43], [4.74, -0.26, 13.18], [4.49, 2.3, 13.5], [2.19, 6.92, 13.24], [7.14, -1.99, 13.5], [4.8, 0.9, 14.29], [2.45, 5.7, 14.26], [7.44, 5.46, 14.41], [3.77, 5.94, 15.16], [1.23, 1.39, 15.21], [6.25, 1.17, 15.01], [3.74, 0.61, 15.47], [1.23, 5.32, 15.29], [6.25, 5.09, 15.44], [4.87, 5.42, 16.21], [2.38, 0.92, 16.25], [7.43, 0.98, 16.11], [4.4, 4.05, 16.93], [1.91, 8.32, 16.98], [7.11, -0.39, 16.92], [2.6, 2.12, 17.3], [7.51, 2.2, 17.18], [5.15, 6.59, 17.29], [3.52, 3.24, 18.02], [0.91, 7.58, 18.0], [6.12, -1.11, 18.0], [2.54, 4.27, 18.77], [7.58, 4.3, 18.74], [5.17, -0.01, 18.71], [4.5, 2.52, 19.08], [1.82, 6.78, 19.07], [7.03, -1.88, 19.09], [4.94, 1.14, 19.82], [2.37, 5.47, 19.84], [7.45, 5.5, 19.82], [3.8, 5.76, 20.56], [1.28, 1.36, 20.55], [6.35, 1.4, 20.56], [3.8, 0.68, 20.87], [1.29, 5.01, 20.94], [6.33, 5.06, 20.9], [5.55, -3.0, 1.02], [4.27, -0.84, 1.0], [1.76, -0.83, 1.09], [0.52, 1.4, 1.03], [6.82, -0.83, 1.08], [3.02, 1.37, 1.03], [1.75, 3.54, 0.99], [0.49, 5.76, 1.02], [5.57, 1.39, 1.04], [4.29, 3.55, 1.08], [3.04, 5.78, 1.04], [6.8, 3.54, 0.99], [6.83, 4.99, 3.1], [5.56, -1.57, 3.11], [3.04, 7.19, 3.13], [1.77, 0.62, 3.12], [0.52, 2.81, 3.12], [4.3, 0.61, 3.1], [3.02, 2.81, 3.11], [1.77, 5.0, 3.1], [6.83, 0.62, 3.11], [5.57, 2.81, 3.12], [4.3, 5.01, 3.1], [0.49, 7.19, 3.11], [0.52, 8.62, 5.2], [6.84, -2.32, 5.17], [4.31, 6.45, 5.2], [3.04, -0.13, 5.22], [1.78, 2.06, 5.2], [5.56, -0.14, 5.18], [4.29, 2.06, 5.18], [3.04, 4.26, 5.17], [0.51, 4.25, 5.18], [6.82, 2.06, 5.18], [5.57, 4.26, 5.17], [1.77, 6.45, 5.18], [1.8, 7.88, 7.32], [0.55, 1.3, 7.26], [5.6, 5.69, 7.25], [4.31, -0.87, 7.31], [3.04, 1.31, 7.32], [6.84, -0.9, 7.25], [5.55, 1.3, 7.24], [4.3, 3.51, 7.23], [1.79, 3.51, 7.25], [0.5, 5.7, 7.25], [6.84, 3.5, 7.25], [3.04, 5.71, 7.24], [3.07, 7.14, 9.45], [1.83, 0.51, 9.45], [6.92, 4.93, 9.32], [5.63, -1.62, 9.35], [4.29, 0.59, 9.44], [0.55, 2.72, 9.29], [6.8, 0.55, 9.29], [5.56, 2.74, 9.26], [3.06, 2.78, 9.37], [1.78, 4.98, 9.29], [0.53, 7.13, 9.35], [4.3, 4.93, 9.25], [3.05, -0.29, 12.01], [0.52, 8.6, 11.49], [6.92, -2.32, 11.48], [5.61, -0.16, 11.46], [1.81, 1.99, 11.34], [0.5, 4.24, 11.22], [6.79, 2.0, 11.27], [4.28, 2.02, 11.5], [3.02, 4.22, 11.43], [1.67, 6.41, 11.45], [5.59, 4.16, 11.23], [6.08, 3.19, 13.39], [1.13, 3.33, 13.38], [4.55, 6.18, 11.21]], "top_of_the_easiest_route_A": [[4.91, 5.27, 21.64], [2.38, 0.89, 21.64], [7.44, 0.89, 21.64], [4.43, 3.96, 22.44], [1.9, 8.34, 22.44], [6.96, -0.42, 22.44], [2.57, 2.06, 22.78], [7.63, 2.06, 22.78], [5.1, 6.44, 22.78], [5.28, -0.58, 23.81], [3.96, 1.52, 24.16], [1.36, 1.56, 24.25], [7.8, -0.66, 24.17], [6.41, 1.56, 24.25], [2.75, 3.8, 23.81], [1.43, 5.9, 24.16], [7.81, 3.8, 23.81], [5.28, 3.72, 24.17], [3.88, 5.94, 24.25], [2.75, 8.1, 24.17], [6.49, 5.9, 24.16], [2.55, 4.13, 13.35], [7.69, 4.24, 13.26], [5.15, -0.15, 13.4], [4.58, 2.39, 13.5], [2.04, 6.69, 13.48], [7.01, -2.03, 13.53], [4.94, 1.09, 14.4], [2.39, 5.38, 14.37], [7.46, 5.4, 14.36], [3.78, 5.68, 15.15], [1.24, 1.38, 15.16], [6.32, 1.43, 15.2], [3.77, 0.71, 15.46], [1.24, 5.03, 15.45], [6.31, 4.97, 15.43], [4.93, 5.27, 16.22], [2.38, 0.96, 16.23], [7.45, 0.94, 16.24], [4.49, 3.92, 16.97], [1.95, 8.34, 16.95], [6.99, -0.43, 16.95], [2.54, 2.15, 17.3], [7.66, 2.12, 17.32], [5.12, 6.49, 17.26], [3.51, 3.21, 18.05], [1.0, 7.6, 18.05], [6.04, -1.18, 18.03], [2.56, 4.33, 18.74], [7.62, 4.32, 18.74], [5.08, -0.08, 18.73], [4.43, 2.46, 19.13], [1.95, 6.88, 19.13], [6.97, -1.91, 19.11], [4.92, 1.09, 19.84], [2.4, 5.5, 19.84], [7.45, 5.49, 19.84], [3.82, 5.76, 20.55], [1.29, 1.38, 20.55], [6.34, 1.36, 20.54], [3.81, 0.63, 20.92], [1.28, 5.04, 20.91], [6.34, 5.03, 20.92], [5.52, -2.96, 1.01], [4.26, -0.8, 0.99], [1.74, -0.79, 1.08], [0.49, 1.43, 1.03], [6.8, -0.79, 1.08], [3.0, 1.42, 1.01], [1.72, 3.57, 0.99], [0.47, 5.8, 1.01], [5.55, 1.43, 1.02], [4.27, 3.59, 1.08], [3.02, 5.81, 1.03], [6.78, 3.58, 0.99], [6.78, 5.08, 3.09], [5.51, -1.5, 3.1], [3.0, 7.26, 3.11], [1.73, 0.7, 3.09], [0.47, 2.88, 3.12], [4.26, 0.69, 3.08], [2.98, 2.88, 3.1], [1.73, 5.07, 3.08], [6.79, 0.7, 3.1], [5.53, 2.89, 3.11], [4.26, 5.08, 3.1], [0.46, 7.26, 3.09], [0.45, 8.74, 5.15], [6.76, -2.21, 5.17], [4.24, 6.55, 5.17], [2.99, -0.02, 5.16], [1.72, 2.17, 5.18], [5.51, -0.02, 5.16], [4.24, 2.17, 5.14], [2.97, 4.36, 5.17], [0.45, 4.36, 5.17], [6.77, 2.17, 5.18], [5.5, 4.36, 5.17], [1.71, 6.54, 5.14], [1.7, 8.01, 7.18], [0.43, 1.46, 7.23], [5.49, 5.83, 7.27], [4.25, -0.74, 7.25], [2.99, 1.46, 7.21], [6.76, -0.74, 7.25], [5.49, 1.45, 7.22], [4.22, 3.64, 7.22], [1.69, 3.64, 7.28], [0.44, 5.83, 7.22], [6.76, 3.66, 7.25], [2.96, 5.84, 7.23], [2.93, 7.31, 9.27], [1.69, 0.73, 9.17], [6.81, 5.12, 9.4], [5.52, -1.48, 9.36], [4.25, 0.77, 9.31], [0.44, 2.88, 9.38], [6.72, 0.72, 9.26], [5.45, 2.95, 9.26], [2.94, 2.94, 9.36], [1.69, 5.15, 9.34], [0.43, 7.3, 9.28], [4.18, 5.1, 9.28], [4.12, 6.51, 11.26], [6.53, -2.09, 11.56], [5.45, 0.08, 11.44], [1.07, 1.36, 11.4], [0.33, 4.44, 11.25], [6.72, 2.23, 11.19], [4.21, 2.27, 11.48], [2.85, 4.36, 11.4], [1.59, 6.62, 11.5], [5.41, 4.42, 11.25], [6.15, 3.3, 13.27], [3.6, 7.63, 13.35], [0.99, 3.22, 13.23], [2.92, 0.17, 11.15]]}, "notes_on_the_results": {"doubts": ["For S as an interstitial, or on a site beside an interstitial Cu atom, at the interface: at its highest point along [-101] the two sides have sheared by 0.5 Å, which one defect couldn't do to a wide interface, so that barrier may depend on the cell's width.", "For S as an interstitial, or on a site beside an interstitial Cu atom, at the interface: its highest hop along [-101] moves 5 atoms at once, by 7.2 Å in all, in a cell only 8.8 Å wide, so its barrier may depend on that width.", "For S as an interstitial, or on a site beside an interstitial Cu atom, at the interface: its highest hop along [1-21] moves 3 atoms at once, by 6.8 Å in all, in a cell only 8.8 Å wide, so its barrier may depend on that width."]}, "run_times": ["search for forms and paths on the learned potential PET-MAD, 20 runs (107 to 139 atoms): 2 to 5,277 s each on 8 vCPUs (AMD EPYC, Intel Xeon).", "search for forms and paths on the learned potential PET-MAD, 2 runs (137 to 139 atoms): 2,880 to 6,962 s each on 16 vCPUs (AMD EPYC).", "force constants on the learned potential PET-MAD, from which DFT's optimiser starts, 17 runs (137 to 139 atoms): 59 to 263 s each on 8 vCPUs (AMD EPYC, Intel Xeon).", "r²SCAN relaxations of forms, paths and saddles in the DFT code, 23 runs (137 to 139 atoms): 22 to 229 s each on one H100.", "r²SCAN single point, with a search for lower electronic states, in the DFT code, 24 runs (107 to 139 atoms): 37 to 80 s each on one H100.", "PBEsol stresses of the perfect crystal, for its lattice, in the DFT code (1 atoms): 4 s on 16 vCPUs (AMD EPYC).", "PBEsol single point, with a search for lower electronic states, in the DFT code, 14 runs (107 to 139 atoms): 25 to 36 s each on one H100.", "RPBE stresses of the perfect crystal, for its lattice, in the DFT code (1 atoms): 5 s on 16 vCPUs (AMD EPYC).", "RPBE single point, with a search for lower electronic states, in the DFT code, 14 runs (107 to 139 atoms): 25 to 35 s each on one H100.", "r²SCAN single point, with a search for lower electronic states, in the DFT code (138 atoms): 46 s on one H200.", "PBEsol single point, with a search for lower electronic states, in the DFT code (138 atoms): 27 s on one H200.", "RPBE single point, with a search for lower electronic states, in the DFT code (138 atoms): 26 s on one H200.", "r²SCAN relaxations of forms, paths and saddles in the DFT code, 4 runs (107 to 108 atoms): 209 to 509 s each on 8 vCPUs (AMD EPYC 9755).", "r²SCAN single point, with a search for lower electronic states, in the DFT code, 2 runs (108 atoms): 441 to 499 s each on 16 vCPUs (AMD EPYC).", "PBEsol single point, with a search for lower electronic states, in the DFT code (108 atoms): 281 s on 16 vCPUs (AMD EPYC).", "RPBE single point, with a search for lower electronic states, in the DFT code (108 atoms): 298 s on 16 vCPUs (AMD EPYC)."]}